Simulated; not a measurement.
{"material": "amorphous Si₇₀La₃₀ oxide", "family": "silicate, aluminate and oxynitride glasses", "design": {"Al": 0, "Mg": 0, "Sr": 0, "La": 30, "Y": 0, "Sc": 0, "Ta": 0, "Ti": 0, "nitrogen": 0}, "nominal_atomic_percent": {"Si": 24.56, "La": 10.53, "O": 64.91}, "method": "One small cell of this glass, which a learned potential quenched from the melt. r²SCAN in the DFT code relaxed the atoms without spin, in a cell whose volume the potential had set, and HSE06 was run on the result. A gap lies between a cell's highest filled and lowest empty levels at Γ, so tail and defect states count. The formation energy is from the elements' crystals and O₂ and N₂ molecules, with no correction. The quench is many orders of magnitude faster than any real melt's, and the glass has no hydrogen or pores, so a deposited film may be denser or lighter. This composition may crystallise or unmix when it is really melted.", "check_against_measurements": "None of these values has been checked against measurements.", "atoms_in_the_cell": {"La": 8, "O": 50, "Si": 19}, "shows_crystalline_order": false, "formation_energy_ev_per_atom": -3.171, "r2scan_gap_ev": 4.541, "hse06_gap_ev": 5.841, "relaxation": {"converged": true, "steps": 7, "energy_change_ev": -0.109, "largest_force_left_ev_per_angstrom": 0.051}, "structure_from_the_learned_potential": {"cubic_cell_side_angstrom": 10.491, "positions_angstrom": {"La": [[8.34, 5.987, 8.38], [8.844, 9.584, 10.255], [9.116, 9.79, 6.17], [10.031, 3.545, 5.321], [9.369, 5.449, 1.708], [6.195, 2.492, 7.445], [4.865, 0.153, 10.381], [3.292, 1.721, 3.754]], "O": [[7.274, 1.57, 2.758], [2.908, 3.961, 2.497], [4.374, 2.124, 8.895], [5.72, 5.771, 4.906], [7.572, 1.445, 5.535], [9.984, 1.846, 9.484], [1.304, 0.973, 3.165], [9.482, 0.814, 1.735], [0.645, 5.236, 3.317], [2.087, 8.26, 3.024], [3.147, 6.153, 3.952], [1.338, 6.946, 8.276], [9.787, 7.656, 6.655], [8.338, 2.957, 0.669], [4.261, 2.025, 1.577], [5.428, 0.488, 4.266], [10.223, 10.068, 8.323], [1.789, 7.571, 5.681], [5.267, 7.28, 7.14], [5.177, 9.773, 8.238], [8.106, 4.711, 4.912], [4.064, 2.551, 6.016], [7.297, 5.517, 0.018], [8.285, 7.586, 1.849], [4.024, 8.7, 4.702], [1.635, 7.368, 0.45], [2.171, 3.855, 4.938], [0.064, 5.327, 10.184], [6.835, 4.934, 2.559], [3.767, 5.233, 6.539], [2.307, 3.513, 7.737], [6.253, 4.862, 7.354], [3.178, 9.521, 0.948], [4.856, 4.57, 0.788], [9.723, 7.587, 9.71], [8.228, 3.549, 8.459], [6.363, 8.687, 3.368], [0.32, 5.313, 6.489], [10.489, 1.589, 6.766], [0.501, 9.462, 1.506], [7.487, 8.4, 8.154], [9.41, 3.191, 2.996], [2.649, 3.323, 10.39], [5.674, 7.011, 1.487], [1.87, 1.22, 8.804], [5.983, 3.164, 4.319], [9.816, 9.922, 4.014], [6.675, 9.395, 0.826], [6.417, 9.221, 5.913], [7.38, 1.25, 9.343]], "Si": [[0.654, 6.781, 9.757], [6.787, 8.16, 1.885], [6.044, 8.68, 7.471], [3.71, 3.478, 1.119], [8.634, 2.159, 2.073], [8.473, 2.44, 9.594], [0.321, 1.09, 8.276], [3.095, 3.788, 6.353], [0.71, 6.859, 6.733], [2.809, 2.549, 8.958], [5.28, 5.807, 6.494], [2.751, 7.685, 4.374], [6.692, 4.682, 4.186], [1.94, 8.644, 1.438], [6.655, 1.655, 4.24], [2.168, 4.927, 3.611], [0.076, 0.018, 2.731], [5.518, 9.32, 4.553], [6.147, 5.493, 1.136]]}}, "structure_relaxed_by_dft": {"cubic_cell_side_angstrom": 10.491, "positions_angstrom": {"La": [[8.31, 5.983, 8.42], [8.86, 9.574, 10.278], [9.121, 9.738, 6.183], [10.044, 3.518, 5.321], [9.403, 5.49, 1.701], [6.185, 2.48, 7.46], [4.815, 0.114, 10.353], [3.306, 1.742, 3.713]], "O": [[7.33, 1.53, 2.775], [2.912, 3.988, 2.47], [4.341, 2.128, 8.912], [5.744, 5.753, 4.925], [7.549, 1.466, 5.552], [9.941, 1.811, 9.493], [1.339, 0.936, 3.194], [9.529, 0.83, 1.74], [0.68, 5.294, 3.308], [2.052, 8.246, 3.045], [3.177, 6.164, 3.954], [1.35, 6.911, 8.284], [9.811, 7.62, 6.67], [8.306, 2.911, 0.668], [4.231, 2.046, 1.533], [5.424, 0.498, 4.242], [10.236, 10.06, 8.316], [1.809, 7.588, 5.691], [5.237, 7.295, 7.108], [5.161, 9.758, 8.242], [8.083, 4.616, 4.987], [4.077, 2.553, 6.021], [7.337, 5.529, 0.078], [8.299, 7.654, 1.816], [4.031, 8.71, 4.669], [1.587, 7.31, 0.499], [2.2, 3.83, 4.894], [0.019, 5.315, 10.128], [6.88, 4.984, 2.598], [3.751, 5.241, 6.52], [2.29, 3.508, 7.697], [6.233, 4.884, 7.387], [3.164, 9.464, 0.954], [4.892, 4.585, 0.809], [9.73, 7.598, 9.712], [8.201, 3.54, 8.478], [6.391, 8.703, 3.379], [0.386, 5.3, 6.436], [10.467, 1.61, 6.783], [0.499, 9.444, 1.517], [7.469, 8.371, 8.144], [9.415, 3.223, 2.973], [2.654, 3.421, 10.352], [5.681, 7.034, 1.501], [1.841, 1.261, 8.836], [5.964, 3.148, 4.249], [9.82, 9.936, 4.024], [6.645, 9.428, 0.824], [6.397, 9.245, 5.923], [7.348, 1.231, 9.315]], "Si": [[0.645, 6.766, 9.748], [6.79, 8.196, 1.876], [6.028, 8.676, 7.474], [3.714, 3.512, 1.088], [8.662, 2.161, 2.075], [8.442, 2.414, 9.593], [0.3, 1.088, 8.28], [3.099, 3.787, 6.328], [0.737, 6.843, 6.739], [2.789, 2.585, 8.945], [5.267, 5.806, 6.498], [2.755, 7.685, 4.378], [6.704, 4.654, 4.206], [1.923, 8.607, 1.45], [6.667, 1.654, 4.232], [2.185, 4.942, 3.598], [0.092, 0.01, 2.743], [5.529, 9.334, 4.549], [6.166, 5.519, 1.175]]}}, "run_times": ["a learned potential's quench at 7 K/ps in LAMMPS, 4 melts to a run, 4 runs (399 atoms): 3,820 to 3,888 s each on 4 vCPUs (AMD EPYC).", "a learned potential's quench of 6 small cells in LAMMPS (80 atoms): 193 s on 4 vCPUs (AMD EPYC).", "r²SCAN relaxation, 6 runs (77 to 80 atoms): 24 to 106 s each on 16 vCPUs (AMD EPYC, Intel Xeon).", "r²SCAN single point, 6 runs (77 to 80 atoms): 8 to 18 s each on 16 vCPUs (AMD EPYC, Intel Xeon).", "HSE06 single point, 6 runs (77 to 80 atoms): 41 to 171 s each on 16 vCPUs (AMD EPYC, Intel Xeon)."]}